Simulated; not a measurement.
{"property": "segregation of a dopant, solute or vacancy to a planar fault", "host": "AlN", "host_structure": "zinc-blende", "fault": "intrinsic stacking fault on (1 1 1)", "guest": "Ti on a site of Al, at a charge of +1", "series": ["Guests on sites of Al at the intrinsic stacking fault on (1 1 1) in zinc-blende AlN"], "definition": "A segregation energy is that of the cell with the guest at a site, less that with it at the reference, 12.9 Å from the fault's middle. A negative one means that the fault binds the guest. The cell has a uniform background of opposite charge, and no free carriers. The record is for this charge alone, which needn't be the stable one. The fault is polar: in r²SCAN an electron's potential energy steps by +0.516 eV across it, as the height rises towards the cation face. So a positive guest lies 0.516 eV higher anywhere below the fault, until free carriers screen the step. Its energies are shifted to count from the crystal on the other side, with the repeated cell's own field taken out. Every method takes r²SCAN's step, so they agree more than they otherwise would. ", "method": "r²SCAN in VASP 6.6.1, with plane waves and PAW, in a fixed periodic cell of 264 sites, in which the faults lie 28 Å apart and the guest 10.7 Å from its images. The learned potential PET-MAD, which knows no charge, relaxed 24 starts, with the guest or its neighbours pushed off each site. r²SCAN relaxed every atom, from each ideal site, shaken and without symmetry. It took the PAW files N, Al and Ti_sv, and our own optimiser moved the atoms. Any Bader charges are critic2's, on VASP's grid, and any moments are within the PAW spheres. The plane waves had a cutoff of 500 eV, with Gaussian smearing of 0.01 eV, and energies are taken to zero width. The k-mesh was 2×2×1, shifted off Γ. Each final structure was run with and without spin, unless it had closed shells and a gap of over 0.4 eV, and the lower state kept. HSE06 and PBEsol repeated the main sites as single points on r²SCAN's structures, at 500 and 500 eV. The structures were scaled by 1.002 for PBEsol, which brings the pure host to that functional's own volume. HSE06 began from r²SCAN's spin, at the one k-point (¼, ¼, ¼) and with a coarser grid for the orbitals, and its energies add r²SCAN's change from those to its own mesh and grid. There is no spin–orbit coupling, and no vibration or temperature. Neighbours are listed out to 2.31 Å, or to 1.22 times the nearest one's distance if that is more. The clean fault's and the perfect crystal's values are from smaller cells, with their own meshes and cutoffs. VASP's warning BRMIX is harmless where it comes from starting a charged cell with neutral atoms' densities.", "known_errors": "No segregation energy has been checked against a measurement. Wider or longer cells moved ten guests' energies by 0.003 eV (3%) on average, and at most by 0.019. A search with about three times the starts, and harder shakes, changed one of 32 cases drawn at random by over 0.01 eV: an interstitial H, by 0.08. None of those guests had a lone pair. Any checks and tests that are quoted were made in another program, our DFT code, on like cells. On 33 cases in semiconductors, the two programs' segregation energies differed on average by 0.005 eV (2%) in r²SCAN and 0.004 (2%) in HSE06, and at most by 0.04 of 1.5 eV.", "segregation_energy_on_the_site_nearest_the_fault's_middle_eV": {"r2SCAN": 0.233, "HSE06": 0.231, "PBEsol": 0.235}, "agreement": "The methods agree on the sign. They span 0.004, or 2% of their mean size.", "lowest_site_near_the_fault": {"height_ang": 2.81, "segregation_energy_eV": {"r2SCAN": 0.015, "HSE06": 0.018, "PBEsol": 0.026}}, "sites": [{"height_ang": 0.31, "segregation_energy_eV": {"r2SCAN": 0.233, "HSE06": 0.231, "PBEsol": 0.235}, "r2SCAN": {"without_the_guest": {"stacking": "hexagonal", "neighbours_ang": "4 N at 1.887"}, "neighbours_ang": "1 N at 1.912, 3 N at 1.919", "move_off_the_site_ang": 0.04, "bader_charge_e": 2.0, "gap_on_a_mesh_that_misses_the_band_edges_eV": 3.35}}, {"height_ang": -2.19, "segregation_energy_eV": {"r2SCAN": 0.462, "HSE06": 0.456, "PBEsol": 0.45}, "r2SCAN": {"without_the_guest": {"stacking": "hexagonal", "neighbours_ang": "1 N at 1.884, 3 N at 1.890"}, "neighbours_ang": "1 N at 1.906, 3 N at 1.919", "move_off_the_site_ang": 0.01, "bader_charge_e": 2.0, "gap_on_a_mesh_that_misses_the_band_edges_eV": 3.16}}, {"height_ang": 2.81, "segregation_energy_eV": {"r2SCAN": 0.015, "HSE06": 0.018, "PBEsol": 0.026}, "r2SCAN": {"without_the_guest": {"stacking": "cubic", "neighbours_ang": "3 N at 1.887, 1 N at 1.895"}, "neighbours_ang": "3 N at 1.917, 1 N at 1.926", "move_off_the_site_ang": 0.04, "bader_charge_e": 2.0, "gap_on_a_mesh_that_misses_the_band_edges_eV": 3.55}}, {"height_ang": -4.71, "segregation_energy_eV": {"r2SCAN": 0.506}, "r2SCAN": {"without_the_guest": {"stacking": "cubic", "neighbours_ang": "4 N at 1.891"}, "neighbours_ang": "4 N at 1.917", "move_off_the_site_ang": 0.01, "bader_charge_e": 2.0, "gap_on_a_mesh_that_misses_the_band_edges_eV": 3.12}}, {"height_ang": -12.28, "segregation_energy_eV": {"r2SCAN": 0.516}, "r2SCAN": {"without_the_guest": {"stacking": "cubic", "neighbours_ang": "4 N at 1.891"}, "neighbours_ang": "4 N at 1.918", "move_off_the_site_ang": 0.0, "bader_charge_e": 2.0, "gap_on_a_mesh_that_misses_the_band_edges_eV": 3.24}}, {"height_ang": 12.9, "role": "the reference", "stands_at_eV": 0.0, "r2SCAN": {"without_the_guest": {"stacking": "cubic", "neighbours_ang": "4 N at 1.891"}, "neighbours_ang": "4 N at 1.918", "move_off_the_site_ang": 0.01, "bader_charge_e": 2.0, "gap_on_a_mesh_that_misses_the_band_edges_eV": 3.35}}], "clean_fault_r2SCAN": {"energy_mJ_per_m2": -166, "expansion_along_the_normal_ang": -0.045, "volume_for_each_site_ang3": 10.4}, "perfect_crystal_r2SCAN": {"space_group": "F-43m (216)", "unstrained_cell_to_which_the_indices_refer": {"a_ang": 4.368, "b_ang": 4.368, "c_ang": 4.368, "alpha": 90.0, "beta": 90.0, "gamma": 90.0}, "bulk_modulus_at_fixed_shape_and_sites_GPa": 212, "unstrained_gap_on_its_own_denser_mesh_eV": 3.94}, "structures_r2SCAN": {"about": "The atoms are those nearest the guest, in Å from it, with z along the fault's normal.", "cell_ang": [[9.265, -5.349, 0.0], [0.0, 10.698, 0.0], [0.0, 0.0, 27.693]], "at_a_height_of_0.31_ang": ["Ti 0.000 0.000 0.000", "N 0.000 0.000 1.912", "N -1.579 -0.912 -0.598", "N 0.000 1.824 -0.598", "N 1.579 -0.912 -0.597", "N 0.000 0.000 -3.074", "Al -1.559 -0.901 -2.511", "Al 0.000 1.801 -2.511", "Al 1.560 -0.900 -2.511", "Al 1.573 2.703 0.041", "Al 3.127 0.011 0.041", "Al -1.554 -2.713 0.041", "Al 1.554 -2.713 0.041", "Al -3.127 0.011 0.041", "Al -1.572 2.703 0.041", "Al -1.573 -0.909 2.556", "Al 0.001 1.817 2.556", "Al 1.574 -0.909 2.556"], "at_the_reference": ["Ti 0.000 0.000 0.000", "N 1.565 0.905 -0.637", "N -0.001 -1.808 -0.637", "N -1.566 0.904 -0.637", "N -0.002 0.000 1.920", "Al 3.123 -0.012 0.009", "Al 1.550 2.712 0.009", "Al 1.572 -2.699 0.009", "Al -3.124 -0.012 0.010", "Al -1.574 -2.699 0.009", "Al -1.552 2.712 0.009", "Al 1.571 -0.908 2.551", "Al 1.552 0.896 -2.569", "Al -1.575 -0.908 2.551", "Al 0.000 -1.792 -2.569", "Al -0.002 1.817 2.551", "Al -1.552 0.896 -2.568"]}, "run_times": ["r²SCAN relaxation of the perfect crystal, in VASP (2 atoms): 113 s on 16 vCPUs (Intel Xeon).", "r²SCAN relaxation of a fault, with single points of it and of the perfect crystal, in VASP, 2 runs (22 to 40 atoms): 637 to 1,898 s each on 32 vCPUs (AMD EPYC, Intel Xeon).", "a search of a guest's sites and forms on the learned potential PET-MAD (264 atoms): 127 s on 16 vCPUs (Intel Xeon).", "r²SCAN runs of the wide cell without a guest, in VASP, 2 runs (264 atoms): 1,334 to 8,122 s each on 32 vCPUs (AMD EPYC).", "r²SCAN relaxation and single point of a guest at one site, in VASP, 6 runs (264 atoms): 3,119 to 8,182 s each on 32 vCPUs (AMD EPYC, Intel Xeon).", "HSE06 single points on r²SCAN's structures, in VASP, 4 runs (264 atoms): 2,304 to 3,585 s each on 32 vCPUs (AMD EPYC, Intel Xeon).", "PBEsol search for the perfect crystal's volume, in VASP (2 atoms): 26 s on 16 vCPUs (AMD EPYC).", "PBEsol single points on r²SCAN's structures, in VASP, 4 runs (264 atoms): 353 to 966 s each on 32 vCPUs (AMD EPYC)."]}